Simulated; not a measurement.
{"film": "amorphous InGaZnO₄ of low density (4.75 g/cm³)", "defect": "one added O", "series": "Added O atoms in amorphous InGaZnO₄ of low density (4.75 g/cm³), from site to site", "method": "Plane-wave PAW DFT in our DFT code, at the one k-point (¼, ¼, ¼) and at the film's own fixed lattice. r²SCAN found the structures, with the middle of a smooth cutoff at 330 eV in the searches and then at 540 eV. HSE06, DD-PBE0 and HISS are single points at those structures, at 510 eV. DD-PBE0 has 1/ε∞ = 0.337 of exact exchange, by the film's calculated ε∞, and HISS is a double range-separated hybrid. An even number of electrons was relaxed without spin, and then tested for a lower magnetic state in r²SCAN, but in the hybrids only at a peroxide's saddles with a narrow gap. \"HSE06, relaxed\" is no single point, but has each structure converged again in HSE06. At each charge DFT relaxed starting structures about the site. Where a first round of those gave a form of the wanted sort, with an even number of electrons, a learned potential proposed more. The lowest form of that sort was taken, which needn't be the lowest in the cell. Where hops were searched, it then settled, step by step, into any lower minimum that it reaches with its charge kept, either over less than 0.2 eV or, if that minimum is no hop away, by a way no higher than its lowest hop. The film wasn't annealed about it. At −2 the added O is an oxide ion like the rest, and is taken to be the one that is left over when all O are matched to the perfect film's sites by the least movement. At 0 two O are bonded, as a peroxide. The first starts lay within about 3.5 Å of the chosen O, and were followed wherever they relaxed to. The charge −1, which has one hole within 4.2 Å of the added O, was searched from their forms. A single hole counts as trapped if two atoms have at least 0.45 of its spin in r²SCAN, by Hirshfeld's moments. r²SCAN tends to spread a hole, and to distort the film too little about it. It may find none where a hybrid would, and the hybrids' single points may bind one too weakly. That, or a missed form, would make the correlation energy U too low. So a hole was also relaxed in HSE06 directly, with the metals pushed back from one O near the defect, and the spin set there. It began from r²SCAN's lowest minimum, or from the form with no hole, and r²SCAN's starts may include its result. In \"HSE06, relaxed\", levels and comparisons between sites take the lower of the two forms, unless that hole went over 4.2 Å away. Where it's over 0.1 eV the lower, those comparisons leave out the other methods' values that involve this charge, as a film's means always do. They leave out those values in every method where HSE06's hole didn't stay at the defect, and r²SCAN's lies over 0.2 eV above one that spread or went elsewhere. A hop moves the defect by over 1.5 Å, or changes which anions are bonded to each other. It keeps its charge all the way, and in r²SCAN has a barrier back of at least 0.15 eV. Ways on which the charge leaves for a band weren't aimed at, and don't count. An oxide ion often moves by pushing on the next, so any O within 3 Å of it may make that move. But where the spare's own place moves no more than 1.5 Å, it's called a rearrangement, and isn't ranked among the ion's hops. A peroxide's paths were searched without spin, so a lower one on which its two holes part would be missed. A hop's barrier is r²SCAN's highest saddle over the start, with no zero-point energy or correction for images. Where it has several, those within 0.1 eV of that one were tested too, and some lower ones, as where its prefactor is large. So was every saddle at which a peroxide's bond is over 1.6 Å long, or shared with a third O, as the hybrids raise those. Its rate adds the waiting time over any of them that lengthens the wait by a quarter or more in some method. An untested one may still be the slowest. A rate is along that one way, and counts no time in any minimum but the start. A hop's end may fall further. A single hop may be undone, so these aren't the activation energies of diffusion. Climbing-image nudged elastic bands (NEBs) ran towards the likeliest neighbouring minima. A saddle was sought at each hump, and any that converged was relaxed down both sides, until saddles, or NEBs with no hump, joined the two ends, or a few rounds had run. The lowest hops found are given, with each sort of end in turn. Rates are from harmonic transition-state theory with quantum modes and no thermal expansion, times Skodje and Truhlar's tunnelling factor for a parabolic barrier. A prefactor is one saddle's rate divided by exp(−barrier/kT), so it includes the zero-point energy, which the barrier leaves out. Every method's rate has r²SCAN's prefactor, in which any other mode within 15 cm⁻¹ of zero counts as 15. The modes are the whole cell's, at the lower cutoff. Structures and charges are r²SCAN's. A way that was still unjoined after a few rounds of NEBs was dropped, unless those put it under every joined hop, in which case more were run. In, Ga and Zn count as bonded to O, F or N within 2.65, 2.35 and 2.5 Å, and to Cl within 0.35 more. Two anions are bonded within 2.1 Å, or 2.3 with Cl. A metal's count of O leaves out an added O₂. Its bond to O is broken or made if it passes that length by 0.15 Å on both sides.", "film's_making": "The film is modelled by 8 cubic, periodic and stoichiometric cells of 168 atoms, with no surface and no hydrogen of their own. A learned potential cooled each from a melt, at 10 K/ps from 1,900 to 700 K, in a swollen box that it then released, which left it less dense, with wider voids. r²SCAN relaxed the cells to zero pressure, though a cube keeps a shear stress of about 1 GPa, and aged them: it put a vacancy (neutral, and +2) or a proton at each O, or a hydride beside each metal atom, relaxed, undid that and relaxed again, and kept any form that was over 0.04 eV lower with no O–O or metal–metal bond. A wider search can still find lower ones. A sputtered or ALD film isn't made so, and its structure may differ.", "known_errors": "At 14 sites of seven such defects in two compositions, r²SCAN's search was repeated with about twice the starts and paths. Two, of F and Cl in an O's place, found lower starts and hadn't ended. Of the others' 14 lowest barriers, eight stayed within 0.05 eV, and six fell, by 3 to 23%, so a lower hop is often missed. Converged again in cells four times as large, in r²SCAN at the lower cutoff, 13 barriers moved by 0.06 eV (root mean square; 4% of their mean), and one of them by about 20%. Another, which moves 26 atoms, didn't converge there. At the same structures, 94 r²SCAN barriers, none of them O₂'s, differed in VASP by 0.05 eV (root mean square; 4% of their mean), and the oxide ion's by 9%. Against the RPA at the same structures, 131 barriers of F, Cl, N₂ and the oxide ion differed by 8% in r²SCAN, 4% in HSE06, 5% in DD-PBE0 and 14% in HISS (root mean squares, over their mean of 1.3 eV). But 31 of a peroxide were on average 5% under the RPA's in r²SCAN, and 28% over it in HSE06, 33% in DD-PBE0 and 55% in HISS. These defects' prefactors weren't tested, and nor was the harmonic approximation.", "lab_check": "We know of no measured barrier or rate that is surely this defect's, so these values are unchecked.", "cell": {"atoms": "In24 Ga24 Zn24 O96", "side_Å": 13.71, "film's_density_g/cm³": 4.75}, "site": "cell 4, site 97, an O that was chosen at random, apart from its cell's others", "charges": [{"charge": "−2", "start": {"it_is": "an oxide ion", "its_anions": [{"atom": "O", "its_metals_(and_how_many_O_each_has)": "In at 2.04 Å (4 O), In at 2.09 Å (5 O), In at 2.16 Å (5 O)", "Bader_charge_e": -1.29}]}, "other_charges'_lowest_forms,_with_electrons_at_the_conduction_edge": {"0": {"away_Å": 2.5, "over_this_start,_with_that_move_but_no_barrier_eV": {"r²SCAN": 1.98, "HSE06": 2.28, "DD-PBE0": 3.45, "HISS": 2.92, "HSE06, relaxed": 2.33}}}, "search": "22 relaxations at neighbouring places, 19 NEBs and 19 saddles, some of which may be the same", "hops": [{"hop": "the spare oxide ion moves on", "the_spare's_place_moves,_whichever_O_takes_it,_by_Å": 3.89, "saddles_on_the_way": 4, "film's_change": {"furthest_move": "O by 2.25 Å", "move_over_0.5_Å": "7 O, 2 Zn and 2 In", "bonds_broken": "3 In–O and 3 Zn–O", "bonds_made": "4 In–O, 1 Ga–O and 4 Zn–O"}, "saddle": {"its_unstable_mode_moves_most": "Zn", "moving_O's_metals": "Ga at 1.84 Å (5 O), In at 2.04 Å (5 O)", "atoms_within_3.5_Å_of_the_moving_O_xyz": "O 0.00 0.00 0.00; Ga -0.21 -1.82 0.20; In 1.30 1.06 -1.16; Zn -2.68 0.12 -0.13; O -2.11 -1.79 -0.04; O 0.03 2.76 -1.08; O 1.58 -2.47 0.53; O -0.24 -2.55 -1.67; O -0.55 -2.15 2.19; O 3.10 0.32 -0.46; Zn 2.88 -1.54 -0.57; O -2.98 0.44 1.71", "imaginary_wavenumber_cm⁻¹": 59}, "end": {"it_is": "an oxide ion", "its_anions": [{"atom": "O", "its_metals_(and_how_many_O_each_has)": "Ga at 1.95 Å (5 O), Zn at 2.00 Å (4 O), In at 2.04 Å (5 O)", "Bader_charge_e": -1.25}]}, "end_over_the_start_eV": {"r²SCAN": 0.7, "HSE06": 0.82, "DD-PBE0": 0.82, "HISS": 0.91, "HSE06, relaxed": 0.82}, "barrier_eV": {"r²SCAN": 1.01, "HSE06": 1.17, "HSE06, relaxed": 1.16}, "barrier's_range_across_methods": {"eV": 0.32, "percent_of_their_mean": 27}, "zero-point_change_eV": -0.01, "other_saddles_that_slow_it": [{"over_r²SCAN's_highest_eV": {"r²SCAN": -0.03, "HSE06": 0.08, "DD-PBE0": 0.14, "HISS": 0.18}, "imaginary_wavenumber_cm⁻¹": 38, "zero-point_change_eV": -0.04, "prefactor_THz": {"100 °C": 1.1, "250 °C": 0.84, "400 °C": 0.75}}], "rates": {"100 °C": {"prefactor_THz": 0.39, "log10_of_the_rate_per_second": {"r²SCAN": -2.1, "HSE06": -4.9, "DD-PBE0": -6.1, "HISS": -8.2, "HSE06, relaxed": -4.9}, "range_in_decades": 6.1}, "250 °C": {"prefactor_THz": 0.36, "log10_of_the_rate_per_second": {"r²SCAN": 1.7, "HSE06": -0.2, "DD-PBE0": -1.0, "HISS": -2.6, "HSE06, relaxed": -0.2}, "range_in_decades": 4.3}, "400 °C": {"prefactor_THz": 0.34, "log10_of_the_rate_per_second": {"r²SCAN": 3.9, "HSE06": 2.3, "DD-PBE0": 1.8, "HISS": 0.6, "HSE06, relaxed": 2.4}, "range_in_decades": 3.3}}, "notes": ["Its rates count the other saddle given too, while the barrier and the prefactor beside them are those of r²SCAN's highest alone. A height over it is from single points at both saddles, as the search left them, with spin tested only at a narrow gap. Relaxed HSE06 takes HSE06's."]}, {"hop": "the spare oxide ion moves on", "the_spare's_place_moves,_whichever_O_takes_it,_by_Å": 4.53, "saddles_on_the_way": 5, "film's_change": {"furthest_move": "O by 2.35 Å", "move_over_0.5_Å": "5 O, 3 In and 3 Zn", "bonds_broken": "3 In–O, 1 Ga–O and 2 Zn–O", "bonds_made": "3 In–O, 1 Ga–O and 4 Zn–O"}, "saddle": {"its_unstable_mode_moves_most": "O", "moving_O's_metals": "Zn at 1.92 Å (4 O), In at 2.13 Å (5 O), Zn at 2.39 Å (4 O)", "imaginary_wavenumber_cm⁻¹": 135}, "end": {"it_is": "an oxide ion", "its_anions": [{"atom": "O", "its_metals_(and_how_many_O_each_has)": "Zn at 1.90 Å (4 O), Zn at 1.99 Å (4 O), In at 2.08 Å (5 O)", "Bader_charge_e": -1.28}]}, "end_over_the_start_eV": {"r²SCAN": 0.86, "HSE06": 1.02, "DD-PBE0": 1.05, "HISS": 1.13, "HSE06, relaxed": 1.03}, "barrier_eV": {"r²SCAN": 1.1, "HSE06": 1.31, "DD-PBE0": 1.43, "HISS": 1.61, "HSE06, relaxed": 1.31}, "barrier's_range_across_methods": {"eV": 0.51, "percent_of_their_mean": 38}, "zero-point_change_eV": -0.07, "rates": {"100 °C": {"prefactor_THz": 5.0, "log10_of_the_rate_per_second": {"r²SCAN": -2.1, "HSE06": -5.1, "DD-PBE0": -6.6, "HISS": -9.0, "HSE06, relaxed": -5.0}, "range_in_decades": 6.9}, "250 °C": {"prefactor_THz": 3.4, "log10_of_the_rate_per_second": {"r²SCAN": 2.0, "HSE06": -0.1, "DD-PBE0": -1.2, "HISS": -2.9, "HSE06, relaxed": -0.1}, "range_in_decades": 4.9}, "400 °C": {"prefactor_THz": 2.9, "log10_of_the_rate_per_second": {"r²SCAN": 4.2, "HSE06": 2.6, "DD-PBE0": 1.8, "HISS": 0.4, "HSE06, relaxed": 2.6}, "range_in_decades": 3.8}}}], "barriers_of_the_other_hops_that_were_found,_in_r²SCAN_at_the_lower_cutoff_eV": [1.14, 1.24, 1.38, 2.45], "notes": ["r²SCAN's search also met a minimum 0.33 eV under the start, with the defect 5.6 Å away and 9 of the atoms moved by over 0.5 Å."]}, {"charge": "0", "start": {"it_is": "a peroxide ion", "bonds": ["O–O at 1.475 Å"], "its_anions": [{"atom": "O", "its_metals_(and_how_many_O_each_has)": "Zn at 2.09 Å (4 O), In at 2.13 Å (4 O)", "Bader_charge_e": -0.64}, {"atom": "O", "its_metals_(and_how_many_O_each_has)": "Zn at 2.04 Å (4 O), In at 2.11 Å (5 O)", "Bader_charge_e": -0.7}]}, "other_charges'_lowest_forms,_with_electrons_at_the_conduction_edge": {"−2": {"away_Å": 2.5, "over_this_start,_with_that_move_but_no_barrier_eV": {"r²SCAN": -1.98, "HSE06": -2.28, "DD-PBE0": -3.45, "HISS": -2.92, "HSE06, relaxed": -2.33}}}, "search": "36 relaxations at neighbouring places, 17 NEBs and 24 saddles, some of which may be the same", "hops": [{"hop": "the O–O bond passes to another pair of O", "saddles_on_the_way": 1, "film's_change": {"furthest_move": "O by 1.72 Å", "move_over_0.5_Å": "2 O and 1 In", "bonds_broken": "1 In–O and 1 Zn–O", "bonds_made": "3 In–O"}, "saddle": {"its_unstable_mode_moves_most": "O", "bonds": ["O–O at 1.981 Å", "O–O at 1.992 Å"], "its_anions": [{"atom": "O", "its_metals_(and_how_many_O_each_has)": "Ga at 1.84 Å (4 O), In at 2.11 Å (6 O), In at 2.63 Å (6 O)", "Bader_charge_e": -1.02}, {"atom": "O", "its_metals_(and_how_many_O_each_has)": "In at 2.10 Å (4 O), Zn at 2.15 Å (4 O), In at 2.45 Å (6 O)", "Bader_charge_e": -0.98}, {"atom": "O", "Bader_charge_e": -0.71}], "imaginary_wavenumber_cm⁻¹": 281}, "end": {"it_is": "a peroxide ion", "bonds": ["O–O at 1.519 Å"], "its_anions": [{"atom": "O", "its_metals_(and_how_many_O_each_has)": "In at 2.15 Å (4 O), In at 2.17 Å (7 O)", "Bader_charge_e": -0.71}, {"atom": "O", "its_metals_(and_how_many_O_each_has)": "Ga at 1.86 Å (4 O), In at 2.33 Å (7 O)", "Bader_charge_e": -0.7}]}, "end_over_the_start_eV": {"r²SCAN": 0.33, "HSE06": 0.42, "DD-PBE0": 0.48, "HISS": 0.53, "HSE06, relaxed": 0.42}, "barrier_eV": {"r²SCAN": 1.31, "HSE06": 1.84, "HSE06, relaxed": 1.86}, "barrier's_range_across_methods": {"eV": 0.93, "percent_of_their_mean": 50}, "zero-point_change_eV": -0.08, "rates": {"100 °C": {"prefactor_THz": 180.0, "log10_of_the_rate_per_second": {"r²SCAN": -3.4, "HSE06": -10.6, "DD-PBE0": -13.4, "HISS": -16.0, "HSE06, relaxed": -10.8}, "range_in_decades": 12.5}, "250 °C": {"prefactor_THz": 130.0, "log10_of_the_rate_per_second": {"r²SCAN": 1.5, "HSE06": -3.6, "DD-PBE0": -5.6, "HISS": -7.5, "HSE06, relaxed": -3.8}, "range_in_decades": 8.9}, "400 °C": {"prefactor_THz": 110.0, "log10_of_the_rate_per_second": {"r²SCAN": 4.2, "HSE06": 0.2, "DD-PBE0": -1.3, "HISS": -2.7, "HSE06, relaxed": 0.1}, "range_in_decades": 7.0}}, "notes": ["At the saddle, in HSE06, DD-PBE0 and HISS, it's at least partly spin-polarised, though the structure was found without spin."]}], "barriers_of_the_other_hops_that_were_found,_in_r²SCAN_at_the_lower_cutoff_eV": [1.32, 1.5, 1.58, 1.86, 2.03], "notes": ["In r²SCAN, HSE06, DD-PBE0, HISS and relaxed HSE06, another charge's lowest form lies under the top of every hop that was found, so it may sooner change its charge in a film that has free electrons. Doing so in place may take more."]}], "note_on_the_runs": "A run of rough relaxations has up to four, with the time of all and the steps of the longest.", "run_times": ["rough r²SCAN relaxations of a search, in our DFT code, 15 runs (169 atoms): 320 to 1,737 s each on 4 vCPUs (AMD EPYC, Intel Xeon).", "rough r²SCAN bands, with their saddles and descents, in our DFT code, 36 runs (169 atoms): 253 to 7,701 s each on 4 vCPUs (AMD EPYC, Intel Xeon).", "r²SCAN saddle search and single point, in our DFT code, 3 runs (169 atoms): 548 to 993 s each on 8 vCPUs (AMD EPYC, Intel Xeon).", "single points in HSE06, DD-PBE0, HISS, with the search for lower states, in our DFT code, 4 runs (169 atoms): 977 to 1,981 s each on 16 vCPUs (AMD EPYC, Intel Xeon).", "HSE06 saddle search and single point, in our DFT code, 2 runs (169 atoms): 38 to 44 s each on one H100.", "r²SCAN relaxation and single point, in our DFT code, 3 runs (169 atoms): 419 to 704 s each on 8 vCPUs (Intel Xeon).", "HSE06 relaxation and single point, in our DFT code (169 atoms): 33 s on one H100.", "the whole cell's rough r²SCAN force constants, by finite differences, in our DFT code, 2 runs (169 atoms): 187 to 226 s each on one H100.", "the whole cell's rough r²SCAN force constants, by finite differences, in our DFT code, 4 runs (169 atoms): 13,199 to 18,234 s each on 4 vCPUs (AMD EPYC).", "HSE06 saddle search and single point, in our DFT code (169 atoms): 1,114 s on 16 vCPUs (AMD EPYC).", "single points in HSE06, DD-PBE0, HISS, with the search for lower states, in our DFT code (169 atoms): 41 s on one H100.", "HSE06 relaxation and single point, in our DFT code, 2 runs (169 atoms): 952 to 1,114 s each on 16 vCPUs (Intel Xeon).", "single points in HSE06, DD-PBE0, HISS, with the search for lower states, in our DFT code (169 atoms): 3,864 s on 32 vCPUs (AMD EPYC).", "single points in r²SCAN, HSE06, DD-PBE0, HISS, with the search for lower states, in our DFT code, 2 runs (169 atoms): 43 to 48 s each on one H100."]}